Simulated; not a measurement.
{"material": "Fd-3m LiGa(100) on Pm-3m Ca₃SnO(100)", "family": "metals on semiconductors and insulators", "design": {"substrate": "Ca3SnO", "film": "LiGa", "fit": 1}, "method": "One abrupt interface between two stoichiometric slabs in vacuum, at 0 K, with the film strained to the substrate. Indices are on the axes of each space group's standard setting. Each crystal was relaxed beforehand in r²SCAN+rVV10 in VASP. The learned potential PET-MAD ranked its faces and endings, and with D3 chose the arrangement, and but for magnetic metals and some other magnets set the film's thinning and inner displacements and each slab's far face, which DFT holds as they are. r²SCAN+rVV10 in our DFT code (PAW, 480 eV, dipole correction) relaxed up to 6 Å on each side of the interface, and the same atoms of each slab alone, for up to three pairs of endings. The values are those of the pair with the highest work of separation less the cost of its two cuts, which is the potential's less what the bare slabs gain in DFT. Band edges are those of the unstrained bulk crystals in HSE06, plus any spin–orbit shift from r²SCAN in VASP, lined up by the atoms' potentials in each slab's middle, and followed to the interface along any field there.", "check_against_measurements": {"summary": "The barriers were compared with published measurements on 249 pairs, whatever face was measured and with a pair's two barriers related by its measured gap, and were 0.45 eV off for electrons and 0.53 for holes (root mean square), with the largest misses on wide gaps. Their differences between two substrates under one metal beat predicting none, though for electrons only narrowly without the gaps of over 5 eV, but those between two metals on one substrate didn't: they were 0.44 eV off against 0.38, though 70% of those measured at 0.2 eV or more had the right sign. The works were compared with those of 62 pairs, mostly from liquid drops on ceramics or glass and then raised by 28% (the median by which the solid metals' calculated surface energies exceed their liquids' measured surface tensions), and were 0.76 J/m² too high on average, most of all on nitrides, SiC and diamond, and their differences were worse than predicting none (1.04 against 0.54 J/m²). The dipole is unchecked. Where two metals' barriers were calculated to differ by 0.65 eV or more, the measured difference was typically a third of that, so a ranking of metals is the calculation's, and may not hold in real contacts. The 25 electron barriers that were calculated at 0.6 eV or less, with 1.5 eV or more for holes, were 0.5 eV too low on average. About a fifth of the library was added after this comparison: most of its magnets, ordered alloys and semimetals, every crystal of over 24 atoms, and those with Pr, Nd or a noble gas. Eleven electron barriers with those metals, seven of them Cr's, were then 0.77 eV off, or 0.43 without Cr on BN, which was 2.2 eV too low. Three more were stopped unfinished.", "properties": {"electron barrier": {"bar": "missed, with an error in a change of substrate of 0.63 eV, against a bar of 0.40 and 1.31 for predicting no change", "least_change_taken_as_resolved": "0.65 eV"}, "hole barrier": {"bar": "missed, with an error in a change of substrate of 0.80 eV, against a bar of 0.40 and 1.71 for predicting no change", "least_change_taken_as_resolved": "0.8 eV"}}, "failed": {"a barrier's change between two metals on one substrate": "an error of 0.44 eV, against a bar of 0.40 and 0.38 for predicting no change", "work of separation": "an error in a change of 1.04 J/m², against a bar of 0.45 and 0.54 for predicting no change"}}, "known_limit": "Against measurements of liquid metals on crystals with a gap, this method's works of separation did worse than predicting no change. They are those of ideal, clean faces, and can be many times the measured ones, above all on diamond, SiC and nitrides.", "warnings": ["Nothing tests how far the two crystals would react in time, or whether this interface could be grown. Other faces, endings or oxygen contents can give very different values."], "caution": "Some of these results are doubtful; see the notes after them.", "substrate": {"formula": "Ca3SnO", "space_group": "Pm-3m", "lattice_lengths_A": [4.809, 4.809, 4.809], "face": "(100)", "cells_in_the_ending": 2, "outer_planes_before_relaxing": "Ca₂O, Ca₂Sn₂ at 2.4 Å", "on_the_relaxed_bare_face": "each element's outermost atom lies at a depth of 0.0 Å for O, 0.0 Å for Ca and 2.1 Å for Sn", "hse06_gap_eV": 0.24, "r2scan_rvv10_gap_without_spin_orbit_coupling_eV": 0.12, "spin_orbit_coupling_included": true, "bare_ionisation_energy_eV": 1.56, "bare_electron_affinity_eV": 1.32}, "film": {"formula": "LiGa", "space_group": "Fd-3m", "lattice_lengths_A": [6.139, 6.139, 6.139], "face": "(100)", "cells_in_the_ending": 1, "outer_planes_before_relaxing": "LiGa, LiGa at 1.5 Å", "on_the_relaxed_bare_face": "each element's outermost atom lies at a depth of 0.0 Å for Li and 0.5 Å for Ga", "note": "The lattice lengths are the unstrained crystal's, and the bare levels the strained film's.", "bare_work_function_eV": 3.76}, "fit": "5 cells of LiGa(100) on 4 of Ca₃SnO(100), with [01-3] along [001], in 92.5 Å² and 180 atoms; the film is strained by −0.9% and −0.9% in the plane and +1.0% along its normal", "values": {"electron_barrier_eV": 0.7, "hole_barrier_eV": -0.46, "work_of_separation_J_per_m2": 1.01, "shortest_distance_across_A": 1.83, "interface_dipole_eV": 1.74}, "standard_errors": {"electron_barrier_eV": 0.46, "hole_barrier_eV": 0.46, "interface_dipole_eV": 0.46}, "definitions": {"electron_barrier_eV": "The substrate's conduction edge less the Fermi level.", "hole_barrier_eV": "The Fermi level less the substrate's valence edge.", "work_of_separation_J_per_m2": "The energy to part the interface into two relaxed slabs, with the film still strained.", "shortest_distance_across_A": "The shortest distance between an atom of the substrate and one of the film.", "interface_dipole_eV": "How far joining raises the film's levels against the substrate's, from where a common vacuum level puts them.", "standard_errors": "Rough allowances for tied endings, a field in a slab, charge in r²SCAN's bands or a semimetal's gap on the k-mesh. They aren't statistical, and leave out the method's own error."}, "search": ["the learned potential PET-MAD, with D3's dispersion, relaxed 32 placings, and has a work of separation of 1.05 J/m² for this one", "Ca₃SnO(100) is made neutral by a partly filled outer plane, and ends, before relaxing and in 2 cells of its face, in Ca₂O, Ca₂Sn₂ at 2.4 Å", "LiGa ends, before relaxing and in one cell of its face, in LiGa, LiGa at 1.5 Å"], "other_endings": [], "bonding": "shortest distance across 1.83 Å (Li–O, the film's atom first); contacts within 1.17 times their covalent radii and 0.7 Å of both atoms' shortest: Li–O 2.2 per nm² at 1.83–1.86 Å, Ga–Ca 5.4 per nm² at 3.00–3.45 Å, Li–Ca 1.1 per nm² at 3.22 Å", "structure": {"cell_A": [[0.0, 9.618, 0.0], [-9.618, 0.0, 0.0], [0.0, 0.0, 51.2]], "symbols": "Ca Ca O Ca Sn Ca Sn Ca Ca O Ca Ca O Ca Sn Ca Sn Ca Ca O Ca Ca O Ca Sn Ca Sn Ca Ca O Ca Ca O Ca Sn Ca Sn Ca Ca O Ca Ca O Ca Sn Ca Sn Ca Ca O Ca Ca O Ca Sn Ca Sn Ca Ca O Ca Ca O Ca Sn Ca Sn Ca Ca O Ca Ca O Ca Sn Ca Sn Ca Ca O Ca Ca O Ca Sn Ca Sn Ca Ca O Ca Ca O Ca Sn Ca Sn Ca Ca O Li Ga Li Ga Li Ga Li Ga Li Ga Li Ga Li Ga Li Ga Li Ga Li Ga Li Ga Li Ga Li Ga Li Ga Li Ga Li Ga Li Ga Li Ga Li Ga Li Ga Li Ga Li Ga Li Ga Li Ga Li Ga Li Ga Li Ga Li Ga Li Ga Li Ga Li Ga Li Ga Li Ga Li Ga Li Ga Li Ga Li Ga Li Ga Li Ga Li Ga", "substrate_atoms": 100, "positions_from_the_learned_potential_A": [[-0.24, 2.4, 6.77], [-2.87, 9.61, 6.73], [-2.35, 2.41, 6.72], [-2.69, 2.4, 9.0], [-0.01, 0.0, 8.84], [-6.95, 2.4, 8.95], [-4.83, 9.62, 9.18], [-0.01, 2.41, 11.28], [-2.39, 0.0, 11.41], [-2.39, 2.4, 11.43], [-4.81, 2.41, 11.5], [-7.23, 0.0, 11.37], [-7.23, 2.4, 11.36], [-2.4, 2.4, 13.79], [0.0, 0.0, 13.79], [-7.21, 2.4, 13.79], [-4.81, 0.0, 13.79], [0.0, 2.4, 16.2], [-2.4, 0.0, 16.2], [-2.4, 2.4, 16.2], [-4.81, 2.4, 16.2], [-7.21, 0.0, 16.2], [-7.21, 2.4, 16.2], [-2.4, 2.4, 18.6], [0.0, 0.0, 18.6], [-7.21, 2.4, 18.6], [-4.81, 0.0, 18.6], [0.0, 2.4, 21.01], [-2.4, 0.0, 21.01], [-2.4, 2.4, 21.01], [-4.81, 2.4, 21.01], [-7.21, 0.0, 21.01], [-7.21, 2.4, 21.01], [-2.4, 2.4, 23.41], [0.0, 0.0, 23.41], [-7.21, 2.4, 23.41], [-4.81, 0.0, 23.41], [-0.01, 2.41, 25.74], [-2.43, 9.61, 25.86], [-2.42, 2.41, 25.84], [-4.8, 2.42, 25.94], [-7.18, 0.0, 25.79], [-7.19, 2.4, 25.77], [-2.19, 2.4, 28.32], [-0.03, 0.01, 28.0], [-7.41, 2.36, 28.24], [-4.77, 0.01, 28.27], [-5.0, 2.32, 30.61], [-7.79, 0.05, 30.59], [-7.16, 2.34, 30.5], [-0.24, 7.21, 6.77], [-2.87, 4.8, 6.73], [-2.35, 7.22, 6.72], [-2.69, 7.21, 9.0], [-0.01, 4.81, 8.84], [-6.95, 7.21, 8.95], [-4.83, 4.81, 9.18], [-0.01, 7.22, 11.28], [-2.39, 4.81, 11.41], [-2.39, 7.21, 11.43], [-4.81, 7.21, 11.5], [-7.23, 4.81, 11.37], [-7.23, 7.21, 11.36], [-2.4, 7.21, 13.79], [0.0, 4.81, 13.79], [-7.21, 7.21, 13.79], [-4.81, 4.81, 13.79], [0.0, 7.21, 16.2], [-2.4, 4.81, 16.2], [-2.4, 7.21, 16.2], [-4.81, 7.21, 16.2], [-7.21, 4.81, 16.2], [-7.21, 7.21, 16.2], [-2.4, 7.21, 18.6], [0.0, 4.81, 18.6], [-7.21, 7.21, 18.6], [-4.81, 4.81, 18.6], [0.0, 7.21, 21.01], [-2.4, 4.81, 21.01], [-2.4, 7.21, 21.01], [-4.81, 7.21, 21.01], [-7.21, 4.81, 21.01], [-7.21, 7.21, 21.01], [-2.4, 7.21, 23.41], [0.0, 4.81, 23.41], [-7.21, 7.21, 23.41], [-4.81, 4.81, 23.41], [-0.02, 7.21, 25.74], [-2.43, 4.82, 25.87], [-2.41, 7.21, 25.83], [-4.79, 7.21, 25.97], [-7.19, 4.81, 25.84], [-7.2, 7.22, 25.77], [-2.14, 7.2, 28.4], [-0.03, 4.78, 28.04], [-7.46, 7.27, 28.22], [-4.79, 4.81, 28.33], [-5.03, 7.36, 30.54], [-7.55, 4.84, 30.37], [-7.24, 7.22, 30.46], [-0.91, 8.7, 44.48], [-3.8, 7.74, 44.05], [-1.88, 6.77, 42.49], [-2.84, 0.04, 42.53], [-3.8, 7.74, 40.94], [-0.91, 8.7, 40.9], [-2.84, 0.05, 39.36], [-1.88, 6.78, 39.33], [-0.9, 8.69, 37.8], [-3.81, 7.73, 37.78], [-1.85, 6.81, 36.17], [-2.82, 0.03, 36.29], [-3.8, 7.78, 34.72], [-0.96, 8.71, 34.51], [-2.82, 0.09, 32.67], [-2.13, 6.85, 32.87], [-2.83, 4.85, 44.48], [-5.73, 3.89, 44.05], [-3.8, 2.93, 42.49], [-4.76, 5.81, 42.53], [-5.72, 3.89, 40.94], [-2.84, 4.85, 40.9], [-4.76, 5.82, 39.36], [-3.8, 2.93, 39.33], [-2.84, 4.87, 37.77], [-5.74, 3.88, 37.78], [-3.79, 2.95, 36.18], [-4.77, 5.76, 36.19], [-5.78, 3.56, 34.58], [-2.73, 4.86, 34.62], [-4.78, 5.52, 33.12], [-3.56, 2.89, 33.17], [-6.68, 6.78, 44.48], [-9.57, 5.81, 44.05], [-7.65, 4.85, 42.49], [-8.61, 7.74, 42.53], [-9.57, 5.82, 40.94], [-6.68, 6.78, 40.9], [-8.61, 7.74, 39.36], [-7.65, 4.85, 39.33], [-6.68, 6.78, 37.75], [-9.56, 5.84, 37.8], [-7.68, 4.88, 36.14], [-8.63, 7.77, 36.2], [-0.04, 5.99, 34.44], [-6.68, 6.83, 34.66], [-7.78, 7.21, 32.22], [-7.64, 4.84, 33.34], [-8.6, 2.93, 44.48], [-1.88, 1.97, 44.05], [-9.57, 1.0, 42.49], [-0.91, 3.89, 42.53], [-1.88, 1.97, 40.94], [-8.61, 2.93, 40.9], [-0.92, 3.89, 39.36], [-9.57, 1.01, 39.33], [-8.61, 2.93, 37.76], [-1.86, 1.97, 37.79], [-9.53, 0.92, 36.17], [-0.89, 3.96, 36.27], [-1.81, 1.95, 34.81], [-8.66, 2.91, 34.7], [-0.94, 3.9, 32.55], [-0.13, 1.05, 33.06], [-4.76, 1.01, 44.48], [-7.65, 0.04, 44.05], [-5.73, 8.7, 42.49], [-6.68, 1.97, 42.53], [-7.65, 0.05, 40.94], [-4.76, 1.01, 40.9], [-6.69, 1.97, 39.36], [-5.72, 8.7, 39.33], [-4.76, 1.01, 37.78], [-7.66, 0.03, 37.82], [-5.77, 8.76, 36.16], [-6.72, 1.89, 36.26], [-7.7, 0.05, 34.39], [-4.7, 1.01, 34.66], [-7.65, 2.46, 32.26], [-5.58, 8.8, 33.12]], "relaxed_positions_A": [[-0.24, 2.4, 6.77], [-2.87, 9.61, 6.73], [-2.35, 2.41, 6.72], [-2.69, 2.4, 9.0], [-0.01, 0.0, 8.84], [-6.95, 2.4, 8.95], [-4.83, 9.62, 9.18], [-0.01, 2.41, 11.28], [-2.39, 0.0, 11.41], [-2.39, 2.4, 11.43], [-4.81, 2.41, 11.5], [-7.23, 0.0, 11.37], [-7.23, 2.4, 11.36], [-2.4, 2.4, 13.79], [0.0, 0.0, 13.79], [-7.21, 2.4, 13.79], [-4.81, 0.0, 13.79], [0.0, 2.4, 16.2], [-2.4, 0.0, 16.2], [-2.4, 2.4, 16.2], [-4.81, 2.4, 16.2], [-7.21, 0.0, 16.2], [-7.21, 2.4, 16.2], [-2.4, 2.4, 18.6], [0.0, 0.0, 18.6], [-7.21, 2.4, 18.6], [-4.81, 0.0, 18.6], [0.0, 2.4, 21.01], [-2.4, 0.0, 21.01], [-2.4, 2.4, 21.01], [-4.81, 2.4, 21.01], [-7.21, 0.0, 21.01], [-7.21, 2.4, 21.01], [-2.4, 2.4, 23.41], [0.0, 0.0, 23.41], [-7.21, 2.4, 23.41], [-4.81, 0.0, 23.41], [-0.01, 2.41, 25.72], [-2.44, 9.61, 25.84], [-2.41, 2.41, 25.81], [-4.79, 2.42, 25.91], [-7.17, 0.0, 25.78], [-7.2, 2.41, 25.76], [-2.19, 2.41, 28.28], [-0.02, 0.01, 27.93], [-7.4, 2.37, 28.2], [-4.77, 0.03, 28.26], [-4.99, 2.38, 30.53], [-7.74, 0.06, 30.54], [-7.16, 2.36, 30.46], [-0.24, 7.21, 6.77], [-2.87, 4.8, 6.73], [-2.35, 7.22, 6.72], [-2.69, 7.21, 9.0], [-0.01, 4.81, 8.84], [-6.95, 7.21, 8.95], [-4.83, 4.81, 9.18], [-0.01, 7.22, 11.28], [-2.39, 4.81, 11.41], [-2.39, 7.21, 11.43], [-4.81, 7.21, 11.5], [-7.23, 4.81, 11.37], [-7.23, 7.21, 11.36], [-2.4, 7.21, 13.79], [0.0, 4.81, 13.79], [-7.21, 7.21, 13.79], [-4.81, 4.81, 13.79], [0.0, 7.21, 16.2], [-2.4, 4.81, 16.2], [-2.4, 7.21, 16.2], [-4.81, 7.21, 16.2], [-7.21, 4.81, 16.2], [-7.21, 7.21, 16.2], [-2.4, 7.21, 18.6], [0.0, 4.81, 18.6], [-7.21, 7.21, 18.6], [-4.81, 4.81, 18.6], [0.0, 7.21, 21.01], [-2.4, 4.81, 21.01], [-2.4, 7.21, 21.01], [-4.81, 7.21, 21.01], [-7.21, 4.81, 21.01], [-7.21, 7.21, 21.01], [-2.4, 7.21, 23.41], [0.0, 4.81, 23.41], [-7.21, 7.21, 23.41], [-4.81, 4.81, 23.41], [-0.02, 7.21, 25.72], [-2.44, 4.82, 25.84], [-2.41, 7.21, 25.81], [-4.79, 7.21, 25.93], [-7.18, 4.81, 25.81], [-7.2, 7.22, 25.76], [-2.16, 7.2, 28.34], [-0.02, 4.8, 27.96], [-7.45, 7.27, 28.19], [-4.79, 4.83, 28.31], [-5.05, 7.37, 30.5], [-7.56, 4.84, 30.35], [-7.26, 7.23, 30.43], [-0.91, 8.69, 44.54], [-3.8, 7.73, 44.1], [-1.88, 6.77, 42.55], [-2.84, 0.04, 42.59], [-3.8, 7.73, 40.99], [-0.91, 8.69, 40.95], [-2.84, 0.04, 39.41], [-1.88, 6.77, 39.39], [-0.91, 8.69, 37.83], [-3.81, 7.73, 37.81], [-1.86, 6.81, 36.19], [-2.83, 0.03, 36.28], [-3.78, 7.78, 34.67], [-0.96, 8.69, 34.54], [-2.8, 0.1, 32.56], [-2.08, 6.83, 32.86], [-2.83, 4.85, 44.54], [-5.73, 3.88, 44.1], [-3.8, 2.92, 42.55], [-4.76, 5.81, 42.59], [-5.72, 3.89, 40.99], [-2.84, 4.85, 40.95], [-4.76, 5.81, 39.41], [-3.8, 2.92, 39.39], [-2.85, 4.86, 37.78], [-5.74, 3.88, 37.81], [-3.79, 2.94, 36.18], [-4.77, 5.76, 36.17], [-5.81, 3.54, 34.57], [-2.75, 4.85, 34.64], [-4.79, 5.53, 33.12], [-3.64, 2.89, 33.2], [-6.68, 6.77, 44.54], [-9.57, 5.81, 44.1], [-7.65, 4.84, 42.55], [-8.61, 7.73, 42.59], [-9.57, 5.81, 40.99], [-6.68, 6.77, 40.95], [-8.61, 7.74, 39.41], [-7.65, 4.85, 39.39], [-6.68, 6.77, 37.76], [-9.56, 5.83, 37.83], [-7.67, 4.88, 36.13], [-8.63, 7.77, 36.22], [-0.06, 6.0, 34.44], [-6.7, 6.84, 34.65], [-7.89, 7.22, 32.17], [-7.65, 4.84, 33.34], [-8.6, 2.92, 44.54], [-1.88, 1.96, 44.1], [-9.57, 1.0, 42.55], [-0.91, 3.88, 42.59], [-1.88, 1.96, 40.99], [-8.61, 2.92, 40.95], [-0.91, 3.89, 39.41], [-9.57, 1.0, 39.39], [-8.61, 2.93, 37.79], [-1.86, 1.96, 37.81], [-9.53, 0.92, 36.19], [-0.88, 3.95, 36.24], [-1.81, 1.94, 34.75], [-8.64, 2.88, 34.7], [-1.02, 3.9, 32.51], [-0.06, 0.99, 33.05], [-4.76, 1.0, 44.54], [-7.65, 0.04, 44.1], [-5.73, 8.69, 42.55], [-6.68, 1.96, 42.59], [-7.65, 0.04, 40.99], [-4.76, 1.0, 40.95], [-6.69, 1.96, 39.41], [-5.72, 8.69, 39.39], [-4.75, 1.0, 37.81], [-7.65, 0.02, 37.85], [-5.76, 8.74, 36.17], [-6.71, 1.89, 36.3], [-7.68, 0.06, 34.42], [-4.72, 1.0, 34.67], [-7.6, 2.46, 32.24], [-5.64, 8.79, 33.12]], "largest_force_eV_per_A": 0.044}, "notes_on_the_results": {"warnings": ["Ca₃SnO's bare levels, and so the dipole, are those of its partly filled plane, and may be far from a real surface's. So may the line-up, where the crystals hardly bond.", "r²SCAN all but closes Ca₃SnO's gap, so its edges are less sure.", "The Fermi level has reached r²SCAN's own valence band, whose carriers hold it back, so the barriers are less sure. The edges are read just behind the relaxed atoms.", "A negative barrier's size isn't reliable, since the edges were corrected after the charge had settled, and the k-mesh misses the band's extremum. It means that there is little or no barrier, and that the other is about the gap.", "The joined cell has rearranged, moving an atom of Li in LiGa by 1.4 Å, and another search could end elsewhere."]}, "run_times": ["structure search with the learned potential PET-MAD and D3 (180 atoms): 343 s on 16 vCPUs (AMD EPYC).", "r²SCAN+rVV10 potentials and edges of a bulk crystal in our DFT code (5 atoms): 4 s on 16 vCPUs (AMD EPYC).", "HSE06 band edges of a bulk crystal in our DFT code (5 atoms): 8 s on 16 vCPUs (AMD EPYC).", "r²SCAN+rVV10 relaxation of a slab in our DFT code, 3 runs (80 to 180 atoms): 45 to 441 s each on 16 vCPUs (AMD EPYC).", "r²SCAN+rVV10 single point of a slab in our DFT code (180 atoms): 252 s on 60 vCPUs (Intel Xeon).", "r²SCAN+rVV10 single point of a slab in our DFT code, 2 runs (80 to 100 atoms): 31 to 153 s each on 16 vCPUs (AMD EPYC)."]}